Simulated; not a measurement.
{"reaction": "InF3 + Al(CH3)3 → In(CH3)F2 + Al(CH3)2F", "what": "Exchange of ligands in the gas: F on In changes places with CH3 on the Al of Al(CH3)3.", "about": "One reaction of two uncharged molecules in the gas. The first is a precursor for atomic layer or chemical vapour deposition, a fragment of one or the product of its earlier exchanges, and the other a co-reactant, etchant, by-product or radical that it may meet. Such reactions run where doses overlap, and are only analogues of those on a surface. The reaction was listed by rule, so the same pair may react faster in another way, and its molecules may never have been made. Each is taken as a monomer, though some, such as BH3 and many of Al's, dimerise. Formulas show which atoms are joined, and no multiple bonds.", "method": {"program": "PySCF 2.15.1, in Gaussian basis sets with density fitting. Elements beyond Kr have scalar-relativistic core potentials, and lighter ones no relativity.", "search": "The learned potential OrbMol-v2 searched each molecule's shapes, conformers and spins. It sought the path from random guesses with the bonds half made, and by drawing the free molecules together, and followed each saddle down on both sides. Isomers of one complex are taken to interconvert freely.", "structures": "The lowest few forms of each molecule and the lowest path's saddles were relaxed in ωB97X-D3(BJ), in def2-TZVP with def2-SVP on C and H. So were that path's intermediates, and the reactants' complex and the deepest one where the potential binds them by over 34 kJ/mol, in one whole spin. That functional also gave the harmonic vibrations (by finite differences), the dipoles, the Mayer bond orders and the Hirshfeld charges, whose free atoms are spherical, spin-restricted Hartree–Fock ones.", "energies": "Single points on those structures in def2-TZVPD, with no counterpoise correction. ωB97M-V is the main method, and each molecule has the spin that is lowest in it. Open shells are unrestricted, and so is a singlet saddle, pair's complex or molecule with a partly filled d shell, where ωB97X-D3(BJ) finds that lower. Those states were tested for stability only in that functional, from which the others start. The d⁰ molecules of Cr, Ru and Os were tested too, unless a doubt says otherwise, but are taken as open shells only where all four functionals prefer that by 8 kJ/mol or more, since exact exchange favours it. Other singlet molecules are restricted and untested. r²SCAN has no exact exchange, and usually puts barriers too low. Spin–orbit coupling is left out, but for the levels of free O, OH and halogen atoms, which are from separate first-order PBE0 runs in our DFT code.", "CCSD(T)": "On restricted Hartree–Fock orbitals with a frozen core, in def2-TZVPP, plus MP2's change on going to def2-QZVPP. It isn't extrapolated to a complete basis. Transition metals' outer s and p shells, and the d shells of Ga to Br and In to I, are correlated in these valence bases with no counterpoise correction, which overbinds their saddles and complexes (by up to 26 kJ/mol, or 39%, in a few tests in MP2).", "thermal_terms": "Ideal gases at 1 bar, of rigid rotors with unscaled harmonic vibrations, each in one conformer. The entropy of modes under about 100 cm⁻¹ is damped by Grimme's formula. All the methods share these terms.", "rates": "Transition-state theory from the free reactants over each saddle, with Eckart's tunnelling. That is in series with their meeting, as hard spheres 5 Å across, and with the products' parting, by detailed balance with such a meeting (or for a single product, with its falling apart at kT/h). They're forward rates, in the limit of high pressure, with any complex in a steady state. An error of 10 kJ/mol changes one eightfold at 300 °C. The shared entropies' error can be tenfold too, and isn't in the spread."}, "known_errors": ["Against measurements on small molecules, ωB97M-V missed three of our five marks. Its reaction enthalpies are off by 7 kJ/mol on average (8%) in 27 cases with no transition metal, which passed, and by 20 (24%) in 14 with one, which missed. Its 16 rates of abstraction are off threefold on average, which passed. Its 12 other rates are off twentyfold, and their changes between like cases by 106%, which missed. The worst are its only two of transition metals: Ti(NMe2)4 with NH3 is ten million times too slow, for no known reason, and Fe(CO)4 with H2, which changes spin, 20,000 times too fast. Its 20 activation energies are off by 7 kJ/mol (42%), which missed. In that order CCSD(T), which lacks that Ti case, is off by 6%, 16%, elevenfold, eightfold and 21%. Four more cases have no calculated rate. Nearly all the rates are of silanes and germanes, and none is of Mo, W, Ru, Rh or Ir, nor of an exchange between centres, a silylation, an addition to an oxo or a transfer of O.", "In 47 random cases with a rate, most of them small, a separate search from other random starts gave one over ten times higher in 1 (2%), by 300,000 times, and over ten times lower in 2.", "DFT refines only the potential's lowest saddle for a stage, unless that fails. "], "molecules": {"InF3": {"spin": "singlet", "reacting_bonds": ["In–F 1.92 Å, order 0.91"], "charges_e": ["In +0.99"], "dipole_D": 0.01, "symmetry_number": 6}, "Al(CH3)3": {"spin": "singlet", "reacting_bonds": ["Al–C 1.96 Å, order 1.05"], "dipole_D": 0.01, "symmetry_number": 6}, "In(CH3)F2": {"spin": "singlet", "reacting_bonds": ["In–C 2.11 Å, order 1.10"], "charges_e": ["In +0.81"], "dipole_D": 4.62, "symmetry_number": 2}, "Al(CH3)2F": {"spin": "singlet", "reacting_bonds": ["Al–F 1.67 Å, order 1.06"], "charges_e": ["Al +0.65"], "dipole_D": 1.97, "symmetry_number": 2}}, "reaction_enthalpy_at_298_K_kJ_mol": {"ωB97M-V": -168.1, "PW6B95-D3(BJ)": -170.9, "PBE0-D3(BJ)": -167.0, "r²SCAN-D4": -166.8, "CCSD(T)": -172.1, "range": "5.3 kJ/mol, 3% of their mean size", "signs": "agree"}, "of_which_zero_point_kJ_mol": 3.9, "reaction_entropy_at_298_K_J_mol_K": 19.4, "ωB97M-V_reaction_free_energy_at_1_bar_kJ_mol": {"100 °C": -175.3, "200 °C": -177.1, "300 °C": -178.8, "400 °C": -180.4}, "paths": [{"whole_spin": "singlet", "tries": 64, "path": "The lowest found. A lower one may exist.", "stages": [{"no_barrier": "On the potential the free reactants can fall together into the products' complex with no barrier. ωB97X-D3(BJ) single points at 26 places on that approach, from +2 to -236 kJ/mol over those molecules in their lowest spins, show none over 4 kJ/mol, though one between two of them wouldn't show, and that functional and basis tend to bind more than ωB97M-V does."}], "lowest_complexes_found": [{"what": "the products' complex", "enthalpy_over_the_free_reactants_at_298_K_kJ_mol": {"ωB97M-V": -362.5, "PW6B95-D3(BJ)": -362.3, "PBE0-D3(BJ)": -354.6, "r²SCAN-D4": -366.0, "range": "11.4 kJ/mol, 3% of their mean size", "signs": "agree"}, "entropy_at_298_K_J_mol_K": -161.2, "parting": ["In–F 2.14 Å, order 0.32", "Al–C 4.46 Å, order 0.00"], "forming": ["In–C 2.10 Å, order 1.13", "Al–F 1.82 Å, order 0.63"], "other_bonds_between_the_two": ["F–Al 1.82 Å, order 0.63"], "charge_on_the_first_reactants_atoms_e": -0.06}]}], "rates": {"no_saddle": "The methods enter only by the reaction's free energy, so their agreement says nothing of the rate's error.", "°C": [100, 200, 300, 400], "log10_rate_constant_cm3_per_molecule_and_s": {"hard spheres": [-9.5, -9.5, -9.4, -9.4]}, "ωB97M-V_log10_chance_per_collision": [0.0, 0.0, 0.0, 0.0], "ωB97M-V_limited_at_300_°C_by": "the reactants' meeting, so this is only a ceiling, and the need to line up can make the real rate far lower"}, "doubts": ["Some of these results are doubtful; see the notes after them."], "notes_on_the_results": {"doubts": ["At 100 °C and 1 bar a complex's free energy in ωB97M-V is 127 kJ/mol under both the free reactants' and the products'. So once collisions have cooled it the pair can be held there, and the products may come far more slowly than this rate, which counts only free reactants."]}, "run_times": ["search over shapes, conformers and spins, with the learned potential OrbMol-v2, 4 runs (4 to 13 atoms): 19 to 26 s each on 4 vCPUs (AMD EPYC).", "ωB97X-D3(BJ) relaxations and vibrations, and single points in four functionals, in PySCF, 4 runs (4 to 13 atoms): 51 to 320 s each on 4 vCPUs (AMD EPYC).", "search for a reaction's path, with the learned potential OrbMol-v2 (17 atoms): 436 s on 16 vCPUs (AMD EPYC).", "ωB97X-D3(BJ) single points along a path, in PySCF (17 atoms): 454 s on 8 vCPUs (AMD EPYC).", "ωB97X-D3(BJ) relaxation of a complex, its vibrations, and single points in four functionals, in PySCF (17 atoms): 1,341 s on 8 vCPUs (AMD EPYC).", "CCSD(T) in a triple-zeta basis, and MP2 in that and a quadruple-zeta one, in PySCF (4 atoms): 72 s on 4 vCPUs (AMD EPYC).", "CCSD(T) in a triple-zeta basis, and MP2 in that and a quadruple-zeta one, in PySCF, 3 runs (7 to 13 atoms): 152 to 398 s each on 8 vCPUs (AMD EPYC)."]}